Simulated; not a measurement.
{"series": "Pairs of F on a site of O with a defect on a site of Hf in zircon-type HfSiO4, at the charge +1", "what_changes": "the partner", "about": "These values are gathered from the members' own records, and the series may have further members that aren't given here. A pair of members is compared in the methods that have both. The methods disagree on it if two put it in opposite orders, each by more than any stated margin, and it's otherwise too close to tell if one is within that margin. Signs are counted likewise. A percentage is null where the mean size is within the margin. Agreement between methods doesn't show that they're right.", "quantities": [{"quantity": "the relaxation volume with the Fermi level tied to the conduction band's edge, in Å³", "methods_and_checks": ["Plane-wave PAW DFT, from supercells' stresses, with each method on its own lattice. Against measurements, and as a share of their mean size, HSE06 missed the volumes of 12 dopants in Si, Ge, GaAs and diamond by 20% on average, the pressure shifts of 16 levels in Si, Ge, GaAs and InP by 19%, and the traceless dipoles of 6 defects in Si and diamond by 26%, with every clear sign right. Most of those levels' shifts are largely the band's own. No other host was checked, and so no oxide or nitride."], "members": [{"member": "La on a site of Hf", "HSE06": 22.4, "DD-r²SCAN": 22.2, "HSEsol": 21.2}, {"member": "Si on a site of Hf", "HSE06": -2.2, "DD-r²SCAN": -2.6, "r²SCAN": -2.4}, {"member": "Ti on a site of Hf", "HSE06": -1.7, "DD-r²SCAN": -1.9, "r²SCAN": -1.3}, {"member": "Y on a site of Hf", "HSE06": 13.9, "DD-r²SCAN": 13.9, "HSEsol": 12.9}], "agreement": {"margin": 0.7, "all methods": {"on_each_member's_sign": {"agree": 4, "disagree": 0}, "on_each_pair's_order": {"agree": 5, "disagree": 0, "too_close_to_tell": 1}}, "DD-r²SCAN against HSE06": {"on_each_member's_sign": {"agree": 4, "disagree": 0}, "on_each_pair's_order": {"agree": 5, "disagree": 0, "too_close_to_tell": 1}, "mean_difference": -0.2, "mean_absolute_difference_as_percent_of_the_mean_size": 2.0, "mean_absolute_difference_in_changes_between_members_as_percent_of_their_mean_size": 1.3}, "HSEsol against HSE06": {"on_each_member's_sign": {"agree": 2, "disagree": 0}, "on_each_pair's_order": {"agree": 1, "disagree": 0}, "mean_difference": -1.1, "mean_absolute_difference_as_percent_of_the_mean_size": 6.1, "mean_absolute_difference_in_changes_between_members_as_percent_of_their_mean_size": 2.4}, "r²SCAN against HSE06": {"on_each_member's_sign": {"agree": 2, "disagree": 0}, "on_each_pair's_order": {"agree": 0, "disagree": 0, "too_close_to_tell": 1}, "mean_difference": 0.1, "mean_absolute_difference_as_percent_of_the_mean_size": 15.4, "mean_absolute_difference_in_changes_between_members_as_percent_of_their_mean_size": null}}}]}